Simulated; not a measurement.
{"material": "P2₁/m Ta₂Se₃(10-1) on P6₃mc CdS(10-10)", "family": "metals on semiconductors and insulators", "design": {"substrate": "CdS", "film": "Ta2Se3", "fit": 1}, "method": "One abrupt interface between two stoichiometric slabs in vacuum, at 0 K, with the film strained to the substrate. Indices are on the axes of each space group's standard setting. Each crystal was relaxed beforehand in r²SCAN+rVV10 in VASP. The learned potential PET-MAD ranked its faces and endings, and with D3 chose the arrangement, and but for magnetic metals and some other magnets set the film's thinning and inner displacements and each slab's far face, which DFT holds as they are. r²SCAN+rVV10 in our DFT code (PAW, 480 eV, dipole correction) relaxed up to 6 Å on each side of the interface, and the same atoms of each slab alone, for up to three pairs of endings. The values are those of the pair with the highest work of separation less the cost of its two cuts, which is the potential's less what the bare slabs gain in DFT. Band edges are those of the unstrained bulk crystals in HSE06, plus any spin–orbit shift from r²SCAN in VASP, lined up by the atoms' potentials in each slab's middle, and followed to the interface along any field there.", "check_against_measurements": {"summary": "The barriers were compared with published measurements on 249 pairs, whatever face was measured and with a pair's two barriers related by its measured gap, and were 0.45 eV off for electrons and 0.53 for holes (root mean square), with the largest misses on wide gaps. Their differences between two substrates under one metal beat predicting none, though for electrons only narrowly without the gaps of over 5 eV, but those between two metals on one substrate didn't: they were 0.44 eV off against 0.38, though 70% of those measured at 0.2 eV or more had the right sign. The works were compared with those of 62 pairs, mostly from liquid drops on ceramics or glass and then raised by 28% (the median by which the solid metals' calculated surface energies exceed their liquids' measured surface tensions), and were 0.76 J/m² too high on average, most of all on nitrides, SiC and diamond, and their differences were worse than predicting none (1.04 against 0.54 J/m²). The dipole is unchecked. Where two metals' barriers were calculated to differ by 0.65 eV or more, the measured difference was typically a third of that, so a ranking of metals is the calculation's, and may not hold in real contacts. The 25 electron barriers that were calculated at 0.6 eV or less, with 1.5 eV or more for holes, were 0.5 eV too low on average. About a fifth of the library was added after this comparison: most of its magnets, ordered alloys and semimetals, every crystal of over 24 atoms, and those with Pr, Nd or a noble gas. Eleven electron barriers with those metals, seven of them Cr's, were then 0.77 eV off, or 0.43 without Cr on BN, which was 2.2 eV too low. Three more were stopped unfinished.", "properties": {"electron barrier": {"bar": "missed, with an error in a change of substrate of 0.63 eV, against a bar of 0.40 and 1.31 for predicting no change", "least_change_taken_as_resolved": "0.65 eV"}, "hole barrier": {"bar": "missed, with an error in a change of substrate of 0.80 eV, against a bar of 0.40 and 1.71 for predicting no change", "least_change_taken_as_resolved": "0.8 eV"}}, "failed": {"a barrier's change between two metals on one substrate": "an error of 0.44 eV, against a bar of 0.40 and 0.38 for predicting no change", "work of separation": "an error in a change of 1.04 J/m², against a bar of 0.45 and 0.54 for predicting no change"}}, "known_limit": "Against measurements of liquid metals on crystals with a gap, this method's works of separation did worse than predicting no change. They are those of ideal, clean faces, and can be many times the measured ones, above all on diamond, SiC and nitrides.", "warnings": ["Nothing tests how far the two crystals would react in time, or whether this interface could be grown. Other faces, endings or oxygen contents can give very different values."], "substrate": {"formula": "CdS", "space_group": "P6_3mc", "lattice_lengths_A": [4.149, 4.149, 6.761], "face": "(10-10)", "cells_in_the_ending": 1, "outer_planes_before_relaxing": "CdS, CdS at 1.2 Å", "on_the_relaxed_bare_face": "each element's outermost atom lies at a depth of 0.0 Å for S and 0.7 Å for Cd", "hse06_gap_eV": 2.19, "r2scan_rvv10_gap_without_spin_orbit_coupling_eV": 1.59, "spin_orbit_coupling_included": true, "bare_ionisation_energy_eV": 6.73, "bare_electron_affinity_eV": 4.54}, "film": {"formula": "Ta2Se3", "space_group": "P2_1/m", "lattice_lengths_A": [6.552, 3.415, 9.216], "face": "(10-1)", "cells_in_the_ending": 1, "outer_planes_before_relaxing": "Se₂, Se at 0.5 Å, Ta at 0.8 Å, Ta₂ at 1.8 Å", "on_the_relaxed_bare_face": "each element's outermost atom lies at a depth of 0.0 Å for Se and 1.1 Å for Ta", "note": "The lattice lengths are the unstrained crystal's, and the bare levels the strained film's.", "bare_work_function_eV": 4.58}, "fit": "4 cells of Ta₂Se₃(10-1) on 5 of CdS(10-10), with [1-11] along [2-423], in 140.3 Å² and 200 atoms; the film is strained by +4.9% and −1.2% in the plane and −1.1% along its normal", "values": {"electron_barrier_eV": 0.56, "hole_barrier_eV": 1.63, "work_of_separation_J_per_m2": 0.37, "shortest_distance_across_A": 2.87, "interface_dipole_eV": -0.53}, "standard_errors": {}, "definitions": {"electron_barrier_eV": "The substrate's conduction edge less the Fermi level.", "hole_barrier_eV": "The Fermi level less the substrate's valence edge.", "work_of_separation_J_per_m2": "The energy to part the interface into two relaxed slabs, with the film still strained.", "shortest_distance_across_A": "The shortest distance between an atom of the substrate and one of the film.", "interface_dipole_eV": "How far joining raises the film's levels against the substrate's, from where a common vacuum level puts them."}, "search": ["the learned potential PET-MAD, with D3's dispersion, relaxed 32 placings, and has a work of separation of 0.39 J/m² for this one", "CdS ends, before relaxing and in one cell of its face, in CdS, CdS at 1.2 Å", "Ta₂Se₃ ends, before relaxing and in one cell of its face, in Se₂, Se at 0.5 Å, Ta at 0.8 Å, Ta₂ at 1.8 Å"], "other_endings": [], "bonding": "shortest distance across 2.87 Å (Ta–S, the film's atom first); contacts within 1.17 times their covalent radii and 0.7 Å of both atoms' shortest: Ta–S 0.7 per nm² at 2.87 Å, Se–Cd 2.1 per nm² at 2.94–3.04 Å", "structure": {"cell_A": [[-8.298, 6.761, 0.0], [-4.149, -13.522, 0.0], [0.0, 0.0, 44.8]], "symbols": "Cd S Cd S Cd S Cd S Cd S Cd S Cd S Cd S Cd S Cd S Cd S Cd S Cd S Cd S Cd S Cd S Cd S Cd S Cd S Cd S Cd S Cd S Cd S Cd S Cd S Cd S Cd S Cd S Cd S Cd S Cd S Cd S Cd S Cd S Cd S Cd S Cd S Cd S Cd S Cd S Cd S Cd S Cd S Cd S Cd S Cd S Cd S Cd S Cd S Cd S Cd S Cd S Cd S Cd S Cd S Cd S Cd S Cd S Cd S Cd S Se Se Se Ta Ta Ta Ta Se Se Se Se Se Se Ta Ta Ta Ta Se Se Se Se Se Se Ta Ta Ta Ta Se Se Se Se Se Se Ta Ta Ta Ta Se Se Se Se Se Se Ta Ta Ta Ta Se Se Se Se Se Se Ta Ta Ta Ta Se Se Se Se Se Se Ta Ta Ta Ta Se Se Se Se Se Se Ta Ta Ta Ta Se Se Se", "substrate_atoms": 120, "positions_from_the_learned_potential_A": [[-6.22, -7.22, 7.55], [-6.22, -2.74, 6.8], [-8.3, -3.4, 8.04], [-8.3, -5.99, 8.19], [-4.15, -6.81, 10.61], [-4.15, -2.58, 10.51], [-6.22, -3.38, 11.73], [-6.22, -5.92, 11.73], [-6.22, -6.76, 14.13], [-6.22, -2.54, 14.13], [-8.3, -3.38, 15.33], [-8.3, -5.92, 15.33], [-4.15, -6.76, 17.72], [-4.15, -2.54, 17.72], [-6.22, -3.38, 18.92], [-6.22, -5.92, 18.92], [-6.22, -6.76, 21.31], [-6.22, -2.54, 21.31], [-8.3, -3.41, 22.48], [-8.27, -5.96, 22.56], [-4.19, -6.74, 24.98], [-4.23, -2.62, 24.95], [-6.33, -3.63, 25.92], [-6.15, -6.06, 26.46], [-6.22, -0.46, 7.55], [-6.22, 4.02, 6.8], [-8.3, 3.36, 8.04], [-8.3, 0.77, 8.19], [-4.15, -0.05, 10.61], [-8.3, -9.35, 10.51], [-6.22, 3.38, 11.73], [-6.22, 0.84, 11.73], [-6.22, 0.0, 14.13], [-6.22, 4.22, 14.13], [-8.3, 3.38, 15.33], [-8.3, 0.84, 15.33], [-4.15, 0.0, 17.72], [-8.3, -9.3, 17.72], [-6.22, 3.38, 18.92], [-6.22, 0.84, 18.92], [-6.22, 0.0, 21.31], [-6.22, 4.22, 21.31], [-8.29, 3.38, 22.48], [-8.31, 0.84, 22.44], [-4.15, -0.05, 24.79], [-8.23, -9.31, 24.93], [-6.16, 3.13, 25.81], [-6.24, 0.7, 25.87], [-10.37, -0.46, 7.55], [-2.07, -2.74, 6.8], [-4.15, -3.4, 8.04], [-4.15, -5.99, 8.19], [-8.3, -0.05, 10.61], [-8.3, 4.18, 10.51], [-2.07, -3.38, 11.73], [-2.07, -5.92, 11.73], [-2.07, -6.76, 14.13], [-2.07, -2.54, 14.13], [-4.15, -3.38, 15.33], [-4.15, -5.92, 15.33], [-8.3, 0.0, 17.72], [-8.3, 4.22, 17.72], [-2.07, -3.38, 18.92], [-2.07, -5.92, 18.92], [-2.07, -6.76, 21.31], [-2.07, -2.54, 21.31], [-4.16, -3.41, 22.49], [-4.17, -5.96, 22.56], [-8.37, 0.0, 24.82], [-8.24, 4.2, 24.9], [-2.05, -3.62, 25.62], [-2.09, -5.99, 26.03], [-2.07, -0.46, 7.55], [-6.22, -9.5, 6.8], [-4.15, 3.36, 8.04], [-4.15, 0.77, 8.19], [-8.3, 6.71, 10.61], [-4.15, -9.35, 10.51], [-6.22, -10.14, 11.73], [-2.07, 0.84, 11.73], [-2.07, 0.0, 14.13], [-6.22, -9.3, 14.13], [-8.3, -10.14, 15.33], [-4.15, 0.84, 15.33], [-4.15, -13.52, 17.72], [-4.15, -9.3, 17.72], [-6.22, -10.14, 18.92], [-2.07, 0.84, 18.92], [-2.07, 0.0, 21.31], [-6.22, -9.3, 21.31], [-8.3, -10.11, 22.49], [-4.14, 0.86, 22.43], [-12.43, -6.76, 24.83], [-4.16, -9.32, 24.95], [-6.2, -10.58, 25.58], [-2.09, 0.57, 26.06], [-10.37, -7.22, 7.55], [-10.37, -2.74, 6.8], [-4.15, -10.16, 8.04], [-4.15, -12.75, 8.19], [-8.3, -6.81, 10.61], [-8.3, -2.58, 10.51], [-10.37, -3.38, 11.73], [-10.37, -5.92, 11.73], [-10.37, -6.76, 14.13], [-10.37, -2.54, 14.13], [-4.15, -10.14, 15.33], [-4.15, -12.68, 15.33], [-8.3, -6.76, 17.72], [-8.3, -2.54, 17.72], [-10.37, -3.38, 18.92], [-10.37, -5.92, 18.92], [-10.37, -6.76, 21.31], [-10.37, -2.54, 21.31], [-4.14, -10.11, 22.5], [-4.15, -12.65, 22.46], [-8.17, -6.73, 25.0], [-8.34, -2.58, 24.9], [-10.39, -3.7, 25.8], [-10.34, -6.11, 26.0], [-7.97, 2.23, 37.89], [-5.45, -0.65, 38.0], [-2.1, -0.01, 37.62], [-0.9, -2.24, 37.09], [-7.22, 0.08, 36.33], [-4.37, 0.86, 36.22], [-1.35, -0.24, 35.08], [-8.37, 4.27, 34.75], [-6.15, 1.59, 34.59], [-3.75, -1.27, 34.47], [-1.29, -0.29, 32.24], [-8.22, 0.22, 32.1], [-4.91, 0.87, 31.86], [-3.64, -1.4, 31.53], [-0.7, -2.14, 30.46], [-7.07, 1.4, 30.22], [-4.08, 0.66, 29.51], [-2.91, -1.6, 28.98], [-7.83, 5.71, 28.48], [-6.3, -0.52, 28.68], [-9.01, -1.16, 37.89], [-6.48, -4.03, 38.0], [-3.14, -3.39, 37.62], [-1.94, -5.62, 37.09], [-8.25, -3.3, 36.33], [-5.4, -2.52, 36.22], [-2.39, -3.62, 35.08], [-9.41, 0.89, 34.75], [-7.19, -1.79, 34.59], [-4.78, -4.65, 34.47], [-2.32, -3.69, 32.14], [-9.24, -3.23, 31.8], [-5.97, -2.48, 31.84], [-4.71, -4.72, 31.47], [-10.05, 0.65, 30.39], [-8.08, -1.52, 30.27], [-5.11, -2.81, 29.5], [-3.86, -5.03, 29.0], [-8.9, 2.42, 28.84], [-7.44, -3.78, 28.69], [-10.05, -4.54, 37.89], [-7.52, -7.42, 38.0], [-4.17, -6.77, 37.62], [-2.98, -9.0, 37.09], [-9.29, -6.68, 36.33], [-6.44, -5.9, 36.22], [-3.42, -7.0, 35.08], [-10.45, -2.49, 34.75], [-8.23, -5.17, 34.59], [-5.82, -8.03, 34.47], [-3.38, -7.05, 32.23], [-10.28, -6.53, 32.09], [-6.98, -5.89, 31.74], [-5.72, -8.14, 31.47], [-2.78, -8.91, 30.48], [-9.15, -5.37, 30.18], [-6.16, -6.12, 29.31], [-4.97, -8.41, 28.95], [-9.86, -1.09, 28.51], [-8.45, -7.31, 28.6], [-6.93, 5.61, 37.89], [-4.41, 2.73, 38.0], [-5.21, -10.15, 37.62], [-4.01, -12.39, 37.09], [-6.18, 3.46, 36.33], [-7.48, -9.28, 36.22], [-4.46, -10.38, 35.08], [-11.48, -5.87, 34.75], [-9.26, -8.55, 34.59], [-2.71, 2.11, 34.47], [-4.39, -10.42, 32.16], [-7.16, 3.55, 31.81], [-8.06, -9.2, 31.83], [-2.64, 2.07, 31.56], [-12.12, -6.1, 30.39], [-10.19, -8.27, 30.25], [-7.2, -9.57, 29.5], [-5.96, -11.79, 29.09], [-10.99, -4.32, 28.84], [-5.35, 2.92, 28.7]], "relaxed_positions_A": [[-6.22, -7.22, 7.55], [-6.22, -2.74, 6.8], [-8.3, -3.4, 8.04], [-8.3, -5.99, 8.19], [-4.15, -6.81, 10.61], [-4.15, -2.58, 10.51], [-6.22, -3.38, 11.73], [-6.22, -5.92, 11.73], [-6.22, -6.76, 14.13], [-6.22, -2.54, 14.13], [-8.3, -3.38, 15.33], [-8.3, -5.92, 15.33], [-4.15, -6.76, 17.72], [-4.15, -2.54, 17.72], [-6.22, -3.38, 18.92], [-6.22, -5.92, 18.92], [-6.22, -6.76, 21.31], [-6.22, -2.54, 21.31], [-8.3, -3.42, 22.48], [-8.27, -5.96, 22.55], [-4.2, -6.77, 24.98], [-4.26, -2.62, 24.96], [-6.36, -3.65, 25.92], [-6.15, -6.08, 26.47], [-6.22, -0.46, 7.55], [-6.22, 4.02, 6.8], [-8.3, 3.36, 8.04], [-8.3, 0.77, 8.19], [-4.15, -0.05, 10.61], [-8.3, -9.35, 10.51], [-6.22, 3.38, 11.73], [-6.22, 0.84, 11.73], [-6.22, 0.0, 14.13], [-6.22, 4.22, 14.13], [-8.3, 3.38, 15.33], [-8.3, 0.84, 15.33], [-4.15, 0.0, 17.72], [-8.3, -9.3, 17.72], [-6.22, 3.38, 18.92], [-6.22, 0.84, 18.92], [-6.22, 0.0, 21.31], [-6.22, 4.22, 21.31], [-8.29, 3.36, 22.48], [-8.31, 0.84, 22.43], [-4.16, -0.06, 24.77], [-8.22, -9.32, 24.94], [-6.18, 3.17, 25.9], [-6.24, 0.74, 25.83], [-10.37, -0.46, 7.55], [-2.07, -2.74, 6.8], [-4.15, -3.4, 8.04], [-4.15, -5.99, 8.19], [-8.3, -0.05, 10.61], [-8.3, 4.18, 10.51], [-2.07, -3.38, 11.73], [-2.07, -5.92, 11.73], [-2.07, -6.76, 14.13], [-2.07, -2.54, 14.13], [-4.15, -3.38, 15.33], [-4.15, -5.92, 15.33], [-8.3, 0.0, 17.72], [-8.3, 4.22, 17.72], [-2.07, -3.38, 18.92], [-2.07, -5.92, 18.92], [-2.07, -6.76, 21.31], [-2.07, -2.54, 21.31], [-4.16, -3.42, 22.49], [-4.17, -5.96, 22.55], [-8.37, -0.01, 24.83], [-8.25, 4.19, 24.89], [-2.07, -3.61, 25.63], [-2.1, -5.99, 26.02], [-2.07, -0.46, 7.55], [-6.22, -9.5, 6.8], [-4.15, 3.36, 8.04], [-4.15, 0.77, 8.19], [-8.3, 6.71, 10.61], [-4.15, -9.35, 10.51], [-6.22, -10.14, 11.73], [-2.07, 0.84, 11.73], [-2.07, 0.0, 14.13], [-6.22, -9.3, 14.13], [-8.3, -10.14, 15.33], [-4.15, 0.84, 15.33], [-4.15, -13.52, 17.72], [-4.15, -9.3, 17.72], [-6.22, -10.14, 18.92], [-2.07, 0.84, 18.92], [-2.07, 0.0, 21.31], [-6.22, -9.3, 21.31], [-8.31, -10.11, 22.51], [-4.14, 0.87, 22.42], [-12.45, -6.78, 24.83], [-4.16, -9.34, 24.95], [-6.2, -10.62, 25.56], [-2.12, 0.54, 26.06], [-10.37, -7.22, 7.55], [-10.37, -2.74, 6.8], [-4.15, -10.16, 8.04], [-4.15, -12.75, 8.19], [-8.3, -6.81, 10.61], [-8.3, -2.58, 10.51], [-10.37, -3.38, 11.73], [-10.37, -5.92, 11.73], [-10.37, -6.76, 14.13], [-10.37, -2.54, 14.13], [-4.15, -10.14, 15.33], [-4.15, -12.68, 15.33], [-8.3, -6.76, 17.72], [-8.3, -2.54, 17.72], [-10.37, -3.38, 18.92], [-10.37, -5.92, 18.92], [-10.37, -6.76, 21.31], [-10.37, -2.54, 21.31], [-4.14, -10.12, 22.5], [-4.15, -12.65, 22.45], [-8.16, -6.75, 25.0], [-8.37, -2.58, 24.9], [-10.4, -3.7, 25.89], [-10.35, -6.14, 25.97], [-7.99, 2.25, 37.93], [-5.46, -0.63, 38.04], [-2.12, 0.01, 37.66], [-0.92, -2.22, 37.13], [-7.23, 0.1, 36.37], [-4.38, 0.89, 36.26], [-1.37, -0.21, 35.13], [-8.39, 4.29, 34.79], [-6.17, 1.62, 34.63], [-3.76, -1.25, 34.51], [-1.3, -0.24, 32.24], [-8.2, 0.19, 32.12], [-4.91, 0.9, 31.88], [-3.64, -1.35, 31.51], [-0.7, -2.14, 30.46], [-7.08, 1.45, 30.26], [-4.07, 0.67, 29.5], [-2.88, -1.58, 29.0], [-7.78, 5.71, 28.47], [-6.31, -0.5, 28.7], [-9.02, -1.13, 37.93], [-6.5, -4.01, 38.04], [-3.15, -3.37, 37.66], [-1.96, -5.6, 37.13], [-8.27, -3.28, 36.37], [-5.42, -2.49, 36.26], [-2.4, -3.59, 35.13], [-9.43, 0.91, 34.79], [-7.21, -1.77, 34.63], [-4.8, -4.63, 34.51], [-2.34, -3.64, 32.17], [-9.25, -3.22, 31.85], [-5.93, -2.48, 31.86], [-4.7, -4.72, 31.47], [-10.0, 0.65, 30.38], [-8.08, -1.55, 30.28], [-5.08, -2.79, 29.51], [-3.85, -5.02, 29.01], [-8.88, 2.41, 28.8], [-7.43, -3.76, 28.7], [-10.06, -4.51, 37.93], [-7.54, -7.39, 38.04], [-4.19, -6.75, 37.66], [-2.99, -8.98, 37.13], [-9.31, -6.66, 36.37], [-6.46, -5.87, 36.26], [-3.44, -6.97, 35.13], [-10.46, -2.47, 34.79], [-8.24, -5.15, 34.63], [-5.84, -8.01, 34.51], [-3.38, -7.0, 32.23], [-10.27, -6.56, 32.09], [-6.97, -5.86, 31.77], [-5.73, -8.11, 31.47], [-2.78, -8.9, 30.48], [-9.15, -5.33, 30.21], [-6.16, -6.11, 29.34], [-4.94, -8.37, 28.97], [-9.82, -1.09, 28.52], [-8.44, -7.28, 28.6], [-6.95, 5.63, 37.93], [-4.42, 2.75, 38.04], [-5.23, -10.13, 37.66], [-4.03, -12.36, 37.13], [-6.2, 3.48, 36.37], [-7.49, -9.25, 36.26], [-4.48, -10.35, 35.13], [-11.5, -5.85, 34.79], [-9.28, -8.53, 34.63], [-2.73, 2.13, 34.51], [-4.42, -10.38, 32.19], [-7.17, 3.57, 31.85], [-8.03, -9.21, 31.85], [-2.65, 2.06, 31.54], [-12.09, -6.11, 30.36], [-10.18, -8.3, 30.24], [-7.17, -9.52, 29.5], [-5.95, -11.76, 29.1], [-10.97, -4.31, 28.81], [-5.36, 2.95, 28.71]], "largest_force_eV_per_A": 0.043}, "run_times": ["structure search with the learned potential PET-MAD and D3 (200 atoms): 320 s on 16 vCPUs (AMD EPYC).", "r²SCAN+rVV10 potentials and edges of a bulk crystal in our DFT code (4 atoms): 5 s on 16 vCPUs (Intel Xeon).", "HSE06 band edges of a bulk crystal in our DFT code (4 atoms): 23 s on 16 vCPUs (Intel Xeon).", "r²SCAN+rVV10 relaxation of a slab in our DFT code, 3 runs (80 to 200 atoms): 82 to 1,079 s each on 16 vCPUs (Intel Xeon).", "r²SCAN+rVV10 single point of a slab in our DFT code (200 atoms): 793 s on 60 vCPUs (Intel Xeon).", "r²SCAN+rVV10 single point of a slab in our DFT code, 2 runs (80 to 120 atoms): 192 to 618 s each on 16 vCPUs (Intel Xeon)."]}